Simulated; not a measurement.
{"formula": "BaBi2Al4O12", "space_group": "I4/m", "property": "phonon spectrum", "method": {"name": "harmonic phonons by finite displacements in r²SCAN", "program": "The DFT code for the forces and phonopy 4.13 for the interpolation, with our own scripts for the force constants and sums", "known_error": "In our tests of r²SCAN on insulators without moments, the highest optical frequency at Γ, without any longitudinal shift, was typically 1.3% from the measured one (91 crystals) and the entropy at 298 K 1.2% (62), with nine in ten within about 6 and 4%, but one soft polar mode was 30% too low."}, "notes": ["The force constants are from frozen waves at 4 distinct wavevectors, on a superlattice that is at least 16 Å across.", "The LO–TO splitting is from Born charges and ε∞ found by perturbation theory with r²SCAN.", "The optical frequencies at Γ are without the shift of the longitudinal modes.", "The sums over the modes are given whether or not the crystal survives to each temperature, and leave out anharmonicity and thermal expansion.", "An instability between the calculated wavevectors could be missed, as could a weak one to a uniform strain.", "The Debye temperature is that of a Debye spectrum with the same mean frequency, and can lie far from the usual one, which rests on the sound waves.", "The dispersion's lines are in the reciprocal axes of the conventional cell, and run from Γ up to the wave that doubles the primitive cell. A point with * is interpolated, which is least sure for the lowest branches, and can make a real mode imaginary. At ζ = 0 the longitudinal modes have their shift for that direction. Only the lowest and the highest modes are listed, and … stands for the rest.", "Wavevectors q are in the reciprocal axes of the conventional cell.", "The vibrations are calculated without spin–orbit coupling, which can shift them with such heavy atoms.", "The remaining notes are on the crystal's structure and ground state.", "The gap in r²SCAN is typically 20 to 30% too narrow, by our tests."], "values": {"has_imaginary_modes": false, "highest_frequency_cm-1": 776, "optical_frequencies_at_gamma_cm-1": [61, 75, 75, 82, 85, 85, 97, 104, 116, 120, 120, 131, 136, 143, 143, 156, 197, 213, 213, 219, 227, 244, 244, 249, 256, 256, 262, 274, 274, 286, 289, 302, 304, 304, 317, 333, 336, 336, 347, 348, 350, 359, 359, 374, 377, 377, 380, 384, 386, 386, 394, 394, 399, 402, 402, 408, 408, 424, 427, 428, 443, 443, 445, 464, 469, 472, 482, 483, 483, 502, 502, 510, 510, 513, 514, 523, 526, 526, 541, 541, 544, 545, 555, 555, 559, 560, 574, 576, 584, 584, 592, 602, 607, 607, 617, 617, 626, 650, 655, 656, 669, 678, 701, 704, 706, 706, 709, 709, 725, 725, 763], "highest_longitudinal_frequency_at_gamma_cm-1": 769, "frequencies_at_zone_boundary_cm-1": {"q = (1/2, 1/2, 0)": [55, 56, 65, 67, 76, 81, 84, 86, 99, 101, 105, 108, 124, 124, 128, 131, 138, 146, 178, 205, 208, 210, 216, 221, 236, 241, 256, 261, 264, 273, 278, 283, 295, 295, 300, 315, 317, 319, 328, 329, 329, 332, 338, 348, 350, 357, 364, 370, 372, 382, 386, 389, 389, 391, 403, 405, 410, 412, 416, 417, 427, 431, 431, 436, 437, 442, 458, 464, 476, 478, 481, 481, 497, 511, 514, 516, 519, 525, 530, 532, 539, 545, 547, 548, 555, 560, 560, 562, 567, 577, 577, 581, 582, 594, 600, 608, 621, 628, 629, 642, 647, 651, 669, 671, 679, 692, 693, 710, 711, 712, 713, 725, 752, 776], "q = (0, 0, 1)": [56, 68, 68, 77, 80, 80, 82, 96, 98, 98, 107, 107, 112, 128, 137, 137, 141, 157, 199, 207, 212, 212, 215, 218, 218, 255, 266, 266, 279, 280, 280, 286, 287, 290, 293, 310, 315, 315, 332, 334, 334, 336, 337, 337, 338, 362, 366, 366, 372, 372, 376, 387, 387, 403, 405, 413, 413, 415, 416, 416, 417, 430, 440, 440, 443, 452, 471, 472, 472, 483, 483, 486, 486, 507, 519, 519, 522, 523, 523, 523, 524, 541, 546, 546, 549, 551, 565, 567, 567, 572, 572, 572, 590, 590, 594, 612, 612, 632, 637, 645, 650, 668, 670, 678, 694, 695, 695, 697, 697, 712, 720, 730, 755, 755], "q = (1/2, 0, 1/2)": [62, 64, 70, 72, 79, 84, 87, 91, 96, 96, 105, 111, 116, 125, 140, 146, 151, 155, 182, 183, 205, 210, 223, 227, 237, 238, 257, 258, 268, 273, 284, 286, 290, 292, 300, 303, 314, 318, 319, 320, 323, 335, 340, 344, 359, 359, 361, 365, 375, 376, 387, 393, 394, 399, 404, 406, 413, 414, 420, 422, 424, 425, 428, 433, 442, 447, 467, 474, 478, 479, 489, 490, 492, 498, 504, 510, 516, 523, 528, 529, 532, 537, 546, 549, 556, 561, 562, 564, 567, 580, 583, 586, 594, 596, 604, 608, 619, 625, 629, 630, 656, 657, 671, 674, 682, 686, 688, 692, 712, 722, 735, 743, 746, 747]}, "dispersion_cm-1": {"(ζ, 0, 0)": {"ζ = 0": [0, 0, 0, 61, 75, 75, 82, 85, 97, 101, 104, 116, 120, 120, 131, 136, 143, 143, 156, "…", 709, 713, 725, 763, 769], "ζ = 1/2*": [50, 51, 66, 72, 76, 77, 82, 83, 96, 103, 107, 108, 114, 121, 129, "…", 712, 715, 726, 759, 763], "ζ = 1": [56, 68, 68, 77, 80, 80, 83, 96, 98, 98, 107, 107, 112, 128, 137, 137, 141, 157, 199, 207, "…", 697, 697, 713, 720, 730, 755, 755]}, "(ζ, ζ, 0)": {"ζ = 0": [0, 0, 0, 61, 75, 75, 82, 85, 97, 101, 104, 116, 120, 120, 131, 136, 143, 143, 156, "…", 709, 713, 725, 763, 769], "ζ = 1/4*": [28, 40, 63, 67, 73, 76, 80, 83, 95, 103, 107, 112, 115, 123, 128, "…", 710, 712, 725, 756, 774], "ζ = 1/2": [55, 56, 65, 67, 76, 81, 84, 86, 99, 101, 105, 108, 123, 124, 128, "…", 712, 713, 725, 752, 776]}, "(0, 0, ζ)": {"ζ = 0": [0, 0, 0, 67, 75, 75, 82, 85, 85, 97, 104, 116, 120, 120, 131, 136, 143, 143, 156, 197, 213, 213, "…", 706, 706, 709, 709, 722, 725, 725, 763], "ζ = 1/2*": [56, 56, 65, 79, 79, 83, 89, 89, 89, 98, 116, 116, 118, 120, 131, 150, 150, 155, 176, 193, "…", 713, 713, 714, 721, 742, 742, 751], "ζ = 1": [56, 68, 68, 77, 80, 80, 83, 96, 98, 98, 107, 107, 112, 128, 137, 137, 141, 157, 199, 207, "…", 697, 697, 713, 720, 730, 755, 755]}}, "density_of_states": {"bin_width_cm-1": 40, "percent_of_modes": [0, 4, 7, 4, 2, 5, 5, 7, 6, 8, 9, 5, 6, 8, 8, 4, 4, 5, 3, 0]}, "mean_frequency_cm-1": 405, "mean_frequency_by_element_cm-1": {"Ba": 80, "Bi": 165, "Al": 408, "O": 471}, "debye_temperature_of_the_mean_frequency_K": 777, "widest_gap_cm-1": 0, "zero_point_energy_meV_per_atom": 75.4, "vibrational_free_energy_meV_per_atom": {"50 K": 75, "100 K": 74, "200 K": 67, "298 K": 53, "600 K": -23, "1000 K": -178}, "vibrational_entropy_J_per_K_mol_atoms": {"50 K": 1.2, "100 K": 3.8, "200 K": 10.3, "298 K": 16.5, "600 K": 31.0, "1000 K": 43.0}, "isochoric_heat_capacity_J_per_K_mol_atoms": {"50 K": 2.3, "100 K": 5.9, "200 K": 13.3, "298 K": 17.9, "600 K": 22.7, "1000 K": 24.1}, "isochoric_specific_heat_at_298_K_J_per_g_K": 0.397, "mean_on_site_force_constant_N_per_m": {"Ba": 64, "Bi": 528, "Al": 295, "O": 235}, "rms_displacement_along_one_axis_at_298_K_Å": {"Ba": 0.1, "Bi": 0.056, "Al": 0.063, "O": 0.072}, "rms_displacement_along_one_axis_at_0_K_Å": {"Ba": 0.041, "Bi": 0.026, "Al": 0.043, "O": 0.052}, "rms_displacement_by_axis_at_298_K_Å": {"Ba": {"c": 0.105, "perpendicular to c": 0.098}, "Bi": {"c": 0.049, "perpendicular to c": 0.059}, "Al": {"c": 0.057, "perpendicular to c": 0.065}, "O": {"c": 0.066, "perpendicular to c": 0.075}}}, "structure": {"cell": {"a": 10.027, "c": 9.006}, "sites": [["Ba", "4e", 0, 0, 0.2158], ["Bi", "8h", 0.1562, 0.3523, 0], ["Al", "16i", 0.1506, 0.6693, 0.166], ["O", "8h", 0.1435, 0.8008, 0], ["O", "8h", 0.152, 0.5573, 0], ["O", "16i", 0.0345, 0.3277, 0.1855], ["O", "16i", 0.1589, 0.7988, 0.3279]], "relaxed_in": "r²SCAN", "starting_structure": "a guess, made by putting other elements into another crystal's structure, and relaxing or resizing it with learned potentials"}, "ground_state": {"method": "r²SCAN", "program": "dft", "energy_above_hull_meV_per_atom": 11, "magnetic_order": "none"}, "notes_on_the_results": {"notes": ["The zone's boundary is listed only where a wave doubles the cell. The softest mode there has 98% of its kinetic energy on Ba, and moves the atoms mostly along c. Ba moves furthest.", "The spectrum has no gap wider than 6 cm⁻¹."]}, "run_times": {"this_property": ["r²SCAN single point, 140 runs: from 13 s (38 atoms, 4×4×4 k-mesh) to 2.2 min (76 atoms, 32 k-points) on 16 vCPUs, summing to 2.1 h.", "r²SCAN DFPT permittivity and Born charges with their ground state (38 atoms, 32 k-points, further k-points of its own for the field's response): 39 s on 16 vCPUs (AMD EPYC).", "phonopy, phonon spectrum and thermal properties from given force constants (38 atoms): 17 s on 4 vCPUs (Intel Xeon).", "phonopy, phonon density of states from given force constants (38 atoms): 3 s on 4 vCPUs (Intel Xeon).", "phonopy, phonon dispersion from given force constants (38 atoms): 2 s on 4 vCPUs (Intel Xeon).", "Together these used 33 vCPU-hours."]}}